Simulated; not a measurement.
{"reaction": "Ir(Me-amd)(CO)2 + Cl → Ir(CH3NC(CH3)NCH2)(CO)2 + HCl", "what": "Abstraction in the gas: Cl takes H from C.", "abbreviations": {"Me-amd": "N,N'-dimethylacetamidinate, C4H9N2"}, "about": "One reaction of two uncharged molecules in the gas. The first is a precursor for atomic layer or chemical vapour deposition, a fragment of one or the product of its earlier exchanges, and the other a co-reactant, etchant, by-product or radical that it may meet. Such reactions run where doses overlap, and are only analogues of those on a surface. The reaction was listed by rule, so the same pair may react faster in another way, and its molecules may never have been made. Each is taken as a monomer, though some, such as BH3 and many of Al's, dimerise. Formulas show which atoms are joined, and no multiple bonds.", "method": {"program": "PySCF 2.15.1, in Gaussian basis sets with density fitting. Elements beyond Kr have scalar-relativistic core potentials, and lighter ones no relativity.", "search": "The learned potential OrbMol-v2 searched each molecule's shapes, conformers and spins. It sought the path from random guesses with the bonds half made, and by drawing the free molecules together, and followed each saddle down on both sides. Isomers of one complex are taken to interconvert freely.", "structures": "The lowest few forms of each molecule and the lowest path's saddles were relaxed in ωB97X-D3(BJ), in def2-TZVP with def2-SVP on C and H. So were that path's intermediates, and the reactants' complex and the deepest one where the potential binds them by over 34 kJ/mol, in one whole spin. That functional also gave the harmonic vibrations (by finite differences), the dipoles, the Mayer bond orders and the Hirshfeld charges, whose free atoms are spherical, spin-restricted Hartree–Fock ones.", "energies": "Single points on those structures in def2-TZVPD, with no counterpoise correction. ωB97M-V is the main method, and each molecule has the spin that is lowest in it. Open shells are unrestricted, and so is a singlet saddle, pair's complex or molecule with a partly filled d shell, where ωB97X-D3(BJ) finds that lower. Those states were tested for stability only in that functional, from which the others start. The d⁰ molecules of Cr, Ru and Os were tested too, unless a doubt says otherwise, but are taken as open shells only where all four functionals prefer that by 8 kJ/mol or more, since exact exchange favours it. Other singlet molecules are restricted and untested. r²SCAN has no exact exchange, and usually puts barriers too low. Spin–orbit coupling is left out, but for the levels of free O, OH and halogen atoms, which are from separate first-order PBE0 runs in our DFT code.", "thermal_terms": "Ideal gases at 1 bar, of rigid rotors with unscaled harmonic vibrations, each in one conformer. The entropy of modes under about 100 cm⁻¹ is damped by Grimme's formula. All the methods share these terms.", "rates": "Transition-state theory from the free reactants over each saddle, with Eckart's tunnelling. That is in series with their meeting, as hard spheres 5 Å across, and with the products' parting, by detailed balance with such a meeting (or for a single product, with its falling apart at kT/h). They're forward rates, in the limit of high pressure, with any complex in a steady state. An error of 10 kJ/mol changes one eightfold at 300 °C. The shared entropies' error can be tenfold too, and isn't in the spread."}, "known_errors": ["Against measurements on small molecules, ωB97M-V missed three of our five marks. Its reaction enthalpies are off by 7 kJ/mol on average (8%) in 27 cases with no transition metal, which passed, and by 20 (24%) in 14 with one, which missed. Its 16 rates of abstraction are off threefold on average, which passed. Its 12 other rates are off twentyfold, and their changes between like cases by 106%, which missed. The worst are its only two of transition metals: Ti(NMe2)4 with NH3 is ten million times too slow, for no known reason, and Fe(CO)4 with H2, which changes spin, 20,000 times too fast. Its 20 activation energies are off by 7 kJ/mol (42%), which missed. In that order CCSD(T), which lacks that Ti case, is off by 6%, 16%, elevenfold, eightfold and 21%. Four more cases have no calculated rate. Nearly all the rates are of silanes and germanes, and none is of Mo, W, Ru, Rh or Ir, nor of an exchange between centres, a silylation, an addition to an oxo or a transfer of O.", "In 47 random cases with a rate, most of them small, a separate search from other random starts gave one over ten times higher in 1 (2%), by 300,000 times, and over ten times lower in 2.", "DFT refines only the potential's lowest saddle for a stage, unless that fails. "], "molecules": {"Ir(Me-amd)(CO)2": {"spin": "singlet", "reacting_bonds": ["C–H 1.10 Å, order 0.95"], "charges_e": ["Ir +0.06", "C -0.07"], "dipole_D": 4.9, "symmetry_number": 1}, "Cl": {"spin": "doublet", "dipole_D": 0.0, "symmetry_number": 1}, "Ir(CH3NC(CH3)NCH2)(CO)2": {"search": "This form is from a further search, which started from a like molecule's form. It's 3 kJ/mol under the first search's in ωB97M-V, from which the path was sought.", "spin": "doublet", "charges_e": ["Ir +0.07"], "dipole_D": 4.16, "symmetry_number": 1}, "HCl": {"spin": "singlet", "reacting_bonds": ["Cl–H 1.28 Å, order 0.99"], "charges_e": ["Cl -0.13"], "dipole_D": 1.26, "symmetry_number": 1}}, "reaction_enthalpy_at_298_K_kJ_mol": {"ωB97M-V": -70.3, "PW6B95-D3(BJ)": -78.1, "PBE0-D3(BJ)": -78.1, "r²SCAN-D4": -88.8, "range": "18.5 kJ/mol, 23% of their mean size", "signs": "agree"}, "of_which_zero_point_kJ_mol": -17.3, "reaction_entropy_at_298_K_J_mol_K": 14.3, "ωB97M-V_reaction_free_energy_at_1_bar_kJ_mol": {"100 °C": -76.3, "200 °C": -78.8, "300 °C": -81.5, "400 °C": -84.4}, "paths": [{"whole_spin": "doublet", "tries": 208, "path": "The lowest found. A lower one may exist.", "stages": [{"saddle_between": "the reactants' complex and the products' complex, by descents in DFT", "imaginary_mode_cm-1": "532i", "enthalpy_over_the_free_reactants_at_298_K_kJ_mol": {"ωB97M-V": -46.7, "PW6B95-D3(BJ)": -66.5, "PBE0-D3(BJ)": -69.2, "r²SCAN-D4": -93.1, "range": "46.4 kJ/mol, 67% of their mean size", "signs": "agree"}, "of_which_zero_point_kJ_mol": -7.2, "entropy_at_298_K_J_mol_K": -138.4, "parting": ["C–H 1.20 Å, order 0.71"], "forming": ["Cl–H 1.85 Å, order 0.29"], "other_bonds_between_the_two": ["Ir–Cl 3.25 Å, order 0.21", "N–Cl 3.06 Å, order 0.13"], "charge_on_the_first_reactants_atoms_e": 0.39, "spin_on_them": 0.73, "structure_Å": "Ir 0.00 0.00 0.00; C -1.43 -1.69 2.28; H -1.42 -1.93 3.35; H -0.92 -2.61 1.70; H -2.44 -1.60 1.88; N -0.60 -0.64 1.89; C 0.64 -0.45 2.43; C 1.08 -1.04 3.73; H 2.02 -0.60 4.08; H 1.23 -2.12 3.57; H 0.31 -0.90 4.50; N 1.36 0.22 1.57; C 2.75 0.57 1.71; H 2.94 1.50 1.15; H 3.04 0.73 2.76; H 3.38 -0.22 1.28; C -1.42 -0.50 -1.11; O -2.29 -0.84 -1.76; C 0.81 0.88 -1.42; O 1.33 1.47 -2.26; Cl 0.40 -3.18 0.53"}], "lowest_complexes_found": [{"what": "the reactants' complex", "enthalpy_over_the_free_reactants_at_298_K_kJ_mol": {"ωB97M-V": -187.8, "PW6B95-D3(BJ)": -177.1, "PBE0-D3(BJ)": -182.3, "r²SCAN-D4": -192.4, "range": "15.3 kJ/mol, 8% of their mean size", "signs": "agree"}, "entropy_at_298_K_J_mol_K": -132.8, "parting": ["C–H 1.10 Å, order 0.95"], "forming": ["Cl–H 3.17 Å, order 0.00"], "other_bonds_between_the_two": ["Ir–Cl 2.45 Å, order 0.72"], "charge_on_the_first_reactants_atoms_e": 0.34, "spin_on_them": 0.78}]}], "rates": {"°C": [100, 200, 300, 400], "log10_rate_constant_cm3_per_molecule_and_s": {"ωB97M-V": [-9.4, -9.4, -9.5, -9.7], "PW6B95-D3(BJ)": [-9.4, -9.4, -9.3, -9.3], "PBE0-D3(BJ)": [-9.4, -9.4, -9.3, -9.3], "r²SCAN-D4": [-9.4, -9.4, -9.3, -9.3], "range": [0.0, 0.0, 0.2, 0.4]}, "ωB97M-V_log10_chance_per_collision": [0.0, 0.0, -0.2, -0.4], "ωB97M-V_limited_at_300_°C_by": "the reactants' meeting, so this is only a ceiling, and the need to line up can make the real rate far lower", "ωB97M-V_tunnelling_factor_at_the_highest_saddle": [1.0, 1.0, 1.0, 1.0]}, "doubts": ["Some of these results are doubtful; see the notes after them."], "notes_on_the_results": {"doubts": ["Its highest saddle lies below the free reactants in electronic energy, where transition-state theory overstates the rate. No barrier was sought on the way into the complex before it.", "At 100 °C and 1 bar a complex's free energy in ωB97M-V is 62 kJ/mol under both the free reactants' and the products'. So once collisions have cooled it the pair can be held there, and the products may come far more slowly than this rate, which counts only free reactants."]}, "run_times": ["search over shapes, conformers and spins, with the learned potential OrbMol-v2, 3 runs (2 to 20 atoms): 10 to 117 s each on 4 vCPUs (AMD EPYC).", "ωB97X-D3(BJ) relaxations and vibrations, and single points in four functionals, in PySCF, 2 runs (19 to 20 atoms): 1,633 to 2,813 s each on 16 vCPUs (AMD EPYC).", "ωB97X-D3(BJ) relaxations and vibrations, and single points in four functionals, in PySCF, 2 runs (1 to 2 atoms): 4 to 8 s each on 4 vCPUs (AMD EPYC).", "ωB97X-D3(BJ) relaxations and vibrations, and single points in four functionals, in PySCF (19 atoms): 4,396 s on 8 vCPUs (AMD EPYC).", "search for a reaction's path, with the learned potential OrbMol-v2, 2 runs (21 atoms): 892 to 1,032 s each on 16 vCPUs (AMD EPYC, Intel Xeon).", "ωB97X-D3(BJ) saddle search and vibrations, and single points in four functionals, in PySCF (21 atoms): 7,730 s on 16 vCPUs (AMD EPYC).", "ωB97X-D3(BJ) relaxation of a complex, its vibrations, and single points in four functionals, in PySCF (21 atoms): 3,881 s on 16 vCPUs (AMD EPYC)."]}